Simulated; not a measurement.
{"formula": "CsCuPo", "space_group": "C2/m", "property": "band gap", "method": {"name": "HSE06, without phonons or spin–orbit coupling, but for the values that name the coupling", "program": "dft", "known_error": "We have no test against measurement on compounds of Po or At, and in our tests on 56 of Tl, Pb or Bi, HSE06 without spin–orbit coupling missed the measured gap by 0.5 eV on average, and was usually too wide."}, "notes": ["The change that spin–orbit coupling makes to the gap is from HSE06 made self-consistent with it.", "In our tests on 16 gaps under 4 eV, HSE06 with the coupling was 0.2 eV narrower than measured on average, and it can be 1 eV narrower in an ionic crystal.", "Coordinates of k are in the reciprocal axes of the conventional cell.", "The remaining notes are on the crystal's structure and ground state.", "Rough estimates, from structures that learned potentials relaxed, put some other structures of this formula higher, and DFT didn't calculate them.", "Nearly all the compounds of Po from which the hull is built are copies of like elements' compounds, so a missing competing phase is likelier than usual.", "The ground state's two gaps alone don't show whether spin–orbit coupling has inverted the bands."], "caution": "Some of these results are doubtful; see the notes after them.", "values": {"band_gap_eV": 0.82, "gap_type": "indirect", "valence_top_at": "zone-boundary point k = (1, 0, 0)", "conduction_bottom_at": "Γ", "least_direct_gap_eV": 0.92, "least_direct_gap_at": "Γ", "band_gap_with_spin_orbit_eV": 0.6, "gap_type_with_spin_orbit": "direct, or nearly so", "least_direct_gap_with_spin_orbit_eV": 0.6}, "structure": {"cell": {"a": 14.709, "b": 4.442, "c": 6.838, "beta": 103.5}, "sites": [["Cs", "4i", 0.1009, 0, 0.2923], ["Cu", "4i", 0.2198, 0, 0.9244], ["Po", "4i", 0.3735, 0, 0.225]], "relaxed_in": "r²SCAN+rVV10", "starting_structure": "a guess, made by putting other elements into another crystal's structure, with its cell estimated from like compounds, by learned potentials and a fit to DFT's volumes"}, "ground_state": {"method": "r²SCAN+rVV10", "program": "dft", "energy_above_hull_meV_per_atom": 77, "band_gap_eV": 0.4, "band_gap_with_spin_orbit_eV": 0.3, "magnetic_order": "none"}, "notes_on_the_results": {"notes": ["In so narrow a gap the coupling may have inverted the bands, which this calculation doesn't check."]}, "run_times": {"this_property": ["HSE06 single point with band energies, 3 runs (6 atoms, bands at 2 k-points): from 18 s (48 k-points) to 59 s (80 k-points) on 16 vCPUs (Intel Xeon), summing to 97 s.", "HSE06+SOC single point (6 atoms, 48 k-points): 9.3 min on 16 vCPUs (Intel Xeon).", "HSE06+SOC single point with band energies (6 atoms, 48 k-points, bands at 5 k-points): 55 min on 16 vCPUs (Intel Xeon).", "Together these used 18 vCPU-hours."]}}